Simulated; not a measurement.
{"formula": "RaAc2MnS5", "space_group": "I4/mcm", "property": "magnetic ground state among collinear orders", "method": {"name": "r²SCAN+rVV10", "program": "dft", "known_error": "On insulators without a U in our tests, it told rightly whether a magnet has a net moment or is an antiferromagnet in 124 of 135, missed measured ordered moments by 0.4 μB on average, and gave an order to 9 of 22 that really have none."}, "notes": ["The moments are spins alone, and a site's is that within a sphere whose radius is about 0.4 of its atom's shortest bond.", "A label such as S2 counts that element's sites, in the structure's order.", "The values with spin–orbit coupling rest on a further run, with no atom moved and the spins started along c. All the others leave it out.", "Nearly all the compounds of Ra from which the hull is built are copies of like elements' compounds, so a missing competing phase is likelier than usual.", "Without a U, the gap in r²SCAN+rVV10 of a compound with moments on an open d shell can be several times too narrow."], "caution": "Some of these results are doubtful; see the notes after them.", "structure": {"cell": {"a": 8.242, "c": 13.944}, "sites": [["Ra", "4a", 0, 0, 0.25], ["Mn", "4b", 0, 0.5, 0.25], ["Ac", "8h", 0.1625, 0.6625, 0], ["S", "4c", 0, 0, 0], ["S", "16l", 0.1494, 0.6494, 0.3627]], "relaxed_in": "r²SCAN+rVV10", "starting_structure": "a guess, made by putting other elements into another crystal's structure, with its cell estimated from like compounds, by learned potentials and a fit to DFT's volumes"}, "values": {"magnetic_order": "antiferromagnetic", "kind_of_order_is_decided_in_this_method": true, "net_moment_μB_per_formula_unit": 0.0, "site_moments_μB": {"Mn": [4.01, -4.01], "S2": [0.04, -0.04]}, "with_spin_orbit": {"sizes_of_spin_moments_μB": {"Mn": 4.01}}, "without_it_on_the_same_k_points": {"sizes_of_spin_moments_μB": {"Mn": 4.01}}, "list_of_orders": [{"order": "the ground state's order (spins opposed in all of the Mn–Mn pairs at 5.83 Å and all at 6.97 Å)", "energy_meV_per_magnetic_atom": -21}, {"order": "spins opposed in half of the Mn–Mn pairs at 5.83 Å and all at 6.97 Å", "energy_meV_per_magnetic_atom": -15.4}, {"order": "spins opposed in none of the Mn–Mn pairs at 5.83 Å and all at 6.97 Å", "energy_meV_per_magnetic_atom": -12.1}, {"order": "spins opposed in half of the Mn–Mn pairs at 5.83 Å and half at 6.97 Å", "energy_meV_per_magnetic_atom": -10.8}, {"order": "parallel spins", "energy_meV_per_magnetic_atom": 0}]}, "ground_state": {"method": "r²SCAN+rVV10", "program": "dft", "energy_above_hull_meV_per_atom": 0}, "notes_on_the_results": {"notes": ["By their coarse meshes of k-points, the list's energies can be several meV off.", "Spins are opposed in all of the Mn–Mn pairs at 5.83 Å and in all at 6.97 Å. The spins form alternating (101) layers, 3.5 Å apart.", "This is the lowest state found from seven collinear starts. The list's distances and energies, per Mn, are from rougher runs with fewer k-points, on the structure relaxed from parallel spins. With the full k-points, and relaxed only where that promised a gain, this state lies 21 meV per Mn below parallel spins. Relaxing this order promised next to no gain, so its structure is the one to which the parallel start relaxed. The list leaves out further states, from −8.8 up."]}}